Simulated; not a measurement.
{"property": "nucleation of a metal on a surface: a small cluster, flat against heaped", "metal": "In", "atoms": 3, "substrate": "Rh(111)", "series": ["In clusters on Rh(111), by the number of atoms", "Clusters of 3 atoms on Rh(111), by the metal", "Clusters of 3 In atoms, by the substrate"], "slab": "The slab was cut from the bulk crystal, and its lowest 32 atoms are held. Its cell has 64 atoms.", "method": "Plane-wave PAW DFT, with a dipole correction, a 3×3 k-mesh and 0.15 eV of Gaussian smearing, from which the energies are extrapolated to none. PBEsol (cutoff 420 eV) chose the structures. r²SCAN+rVV10 (450 eV) and RPBE (420 eV) relaxed those again wherever they give a value, with no wider search. Each of these has its own lattice constant. In the DFT code each final energy had a search for lower electronic states with collinear spins, which doesn't try every magnetic order. There is no spin–orbit, zero-point or thermal term, and no vibrations were calculated. The free atom is in each method's lowest state, which needn't be the real atom's.", "search": "The learned potentials PET-MAD-S v1.6.0 and PET-OMat-S v1.0.0 (with D3) relaxed 200 random, grown and altered starts, and any that split or came within 4.3 Å of its periodic image was dropped. PBEsol at 420 eV on a 2×2 k-mesh shifted off Γ began to relax 7 of their low structures, and went on with 4, of which 2 had the full settings. A potential also chose some of the relaxations' steps, but every structure here ends on DFT's own forces (at most 0.06 eV/Å, or 0.08 in the other relaxed methods).", "definitions": "A cluster is heaped if an atom sits on top of others, or stands over 1.2 Å above one and clearly further from the slab, so an upright one counts. Any other is called flat, and can be tilted, puckered or even three-dimensional. Either may be a saddle. One under which a bond of the slab has parted counts apart, as reacted. Reactions, alloying and defects weren't searched for. But for their difference, the energies are of the lower of flat and heaped, and a positive binding is a gain.", "known_errors": "This method missed our own marks against measurements. In r²SCAN+rVV10, dimers' binding on metals had a median error of 47% (0.09 eV; always guessing the measured median gives 34%), too strong in 6 of 14, with the right sign in 10 of 11 changes over 0.1 eV. Lone atoms' binding, nearly all on metals, had a median error of 26% (0.53 eV; always guessing the measured median gives 15%), too strong in 21 of 26, with the right sign in 48 of 62 changes over 0.1 eV. Whether the flat cluster of six is the lower gave the observed wetting in 50 of 59 pairs, and wrongly said 'wets' in 9 and 'does not wet' in 0, while guessing that metals alone are wetted gets 50. No nitride, silica or passivated face was among these. A search of twice the effort from another seed, on 25 random pairs of this sort, ended over 0.1 eV lower for 8 of 129 structures and as much higher for 1 (by at most 1.2 eV, or 11% of that one's binding against free atoms). It found 6 forms that the first hadn't, and missed 3. With a denser mesh (and a metal one layer thicker) or a wider sheet, the binding per atom of 12 clusters of four against free atoms moved by at most 0.09 eV (2%). Heaped less flat moved by at most 0.11 eV (10% of its mean size), but for one case whose new search missed the lowest heap, by 2.0 eV.", "doubts": ["Some of these results are doubtful; see the notes after them."], "energies_eV": {"binding per atom, against lone adatoms": {"PBEsol": 0.07, "r²SCAN+rVV10": 0.06, "RPBE": 0.01}, "binding of the last atom, against a lone adatom": {"PBEsol": 0.14, "r²SCAN+rVV10": 0.11, "RPBE": 0.01}, "binding per atom, against free atoms": {"PBEsol": 3.77, "r²SCAN+rVV10": 3.79, "RPBE": 2.88}}, "agreement_on_the_sign": {"binding per atom, against lone adatoms": "too close to tell, as a value is within 0.04 eV of zero"}, "forms_not_found": {"heaped": "The potentials' search gave no heaped structure, so DFT tried none."}, "structures_in_PBEsol": {"surface_cell_ang": [[10.69, 0.0], [5.35, 9.26]], "flat": {"shape": "planar", "raised_atoms": 0, "distances_between_neighbours_ang": [3.13, 3.13, 3.14], "each_atom's_nearest_in_the_slab_ang": ["Rh 2.62, Rh 2.80, Rh 2.80", "Rh 2.62, Rh 2.80, Rh 2.80", "Rh 2.62, Rh 2.80, Rh 2.80"], "heights_over_the_clean_slab's_highest_atom_but_H_ang": [2.27, 2.27, 2.27], "largest_move_of_a_slab_atom_but_H_ang": 0.07, "bader_charge_e": 1.1, "atoms'_Hirshfeld_moments_muB": [0.0, 0.0, 0.0], "moment_of_the_cell_muB": 0.0, "work_function_eV": 4.52, "binding_within_the_cluster_lifted_off_and_frozen_eV": 3.23, "binding_of_that_frozen_cluster_to_the_slab_eV": 8.09, "distance_to_its_periodic_image_ang": 7.6, "atoms_from_its_middle_ang": ["In 0.01 -1.81 0.00", "In -1.57 0.90 0.00", "In 1.56 0.91 0.00"], "nearest_slab_atoms_ang": ["Rh 2.71 1.57 -2.25", "Rh -2.72 1.57 -2.25", "Rh 0.00 -3.14 -2.25", "Rh 1.37 -0.79 -2.22", "Rh 0.00 1.58 -2.22", "Rh -1.37 -0.79 -2.22"]}}, "lone_adatom": {"binding_against_the_free_atom_eV": {"PBEsol": 3.7, "r²SCAN+rVV10": 3.73, "RPBE": 2.87}, "in_PBEsol": {"each_atom's_nearest_in_the_slab_ang": ["Rh 2.70, Rh 2.70, Rh 2.70"], "heights_over_the_clean_slab's_highest_atom_but_H_ang": [2.2], "largest_move_of_a_slab_atom_but_H_ang": 0.06, "bader_charge_e": 0.48, "atoms'_Hirshfeld_moments_muB": [0.0], "moment_of_the_cell_muB": 0.0, "work_function_eV": 4.81}}, "free_atom's_unpaired_electrons": {"PBEsol": 1.0, "r²SCAN+rVV10": 1.0, "RPBE": 1.0}, "clean_slab_in_PBEsol": {"work_function_eV": 5.29}, "other_runs": "Those of the lone adatom, the clean slab and the other references are in this pair's record of two atoms, and each smaller cluster's in its own.", "notes_on_the_results": {"doubts": ["The clean slab is magnetic in r²SCAN+rVV10, which may be an artefact, and the energies there include whatever of that magnetism the metal quenches."]}, "run_times": ["search for a cluster's structures on the learned potential PET-MAD-S v1.6.0 (67 atoms): 370 s on 8 vCPUs (Intel Xeon).", "search for a cluster's structures on the learned potential PET-OMat-S v1.0.0 (67 atoms): 174 s on 8 vCPUs (AMD EPYC).", "PBEsol points of a first look at a cluster (first steps chosen on PET-MAD-S v1.6.0, corrected to them), in the DFT code, 4 runs (67 atoms): 17 to 19 s each on one H100.", "PBEsol points of a first look at a cluster (first steps chosen on PET-OMat-S v1.0.0, corrected to them), in the DFT code, 3 runs (67 atoms): 14 to 17 s each on one H100.", "PBEsol points that relax a cluster, with the search for lower states (first steps chosen on PET-MAD-S v1.6.0, corrected to them), in the DFT code (67 atoms): 32 s on one H100.", "PBEsol points that relax a cluster, with the search for lower states (first steps chosen on PET-OMat-S v1.0.0, corrected to them), in the DFT code (67 atoms): 33 s on one H100.", "r²SCAN+rVV10 points that relax a cluster, with the search for lower states (first steps chosen on PET-MAD-S v1.6.0, corrected to them), in the DFT code (67 atoms): 35 s on one H100.", "RPBE points that relax a cluster, with the search for lower states (first steps chosen on PET-MAD-S v1.6.0, corrected to them), in the DFT code (67 atoms): 30 s on one H100.", "PBEsol single points of a cluster lifted off its slab, with the search for lower states, in the DFT code (3 atoms): 13 s on one H100."]}